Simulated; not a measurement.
{"formula": "FrCoS2", "space_group": "Immm", "property": "plasma frequency and Fermi velocity", "method": {"name": "r²SCAN+rVV10", "program": "The DFT code and BoltzTraP2 26.3.1", "known_error": "In our tests on 28 metals, its plasma frequencies missed the measured ones by 13% in the median and were mostly too high, most of all in the magnets Fe and FeSn, at 1.7 and 2.6 times the measured."}, "notes": ["BoltzTraP2 interpolated the bands from 224 irreducible k-points. The sums over the Fermi surface are at 300 K, without spin–orbit coupling. The plasma frequency is Drude's, unscreened. All electrons are taken to have one mean free path λ, which isn't calculated. Correlations that make electrons heavier are left out.", "These are the figures of the magnetic order that is given, and can change much with that order.", "The remaining notes are on the crystal's structure and ground state.", "Nearly all the compounds of Fr from which the hull is built are copies of like elements' compounds, so a missing competing phase is likelier than usual.", "Without a U, r²SCAN+rVV10 can turn an insulating sulfide or selenide with moments into a metal, as r²SCAN did GaV₄S₈ in our tests, though most such metals had no gap in HSE06 either.", "r²SCAN+rVV10 can give a metal moments that are too large, or that the real one lacks, and can choose the wrong order."], "caution": "Some of these results are doubtful; see the notes after them.", "values": {"plasma_frequency_eV": 1.28, "rms_fermi_velocity_1e5_m_per_s": 2.69, "resistivity_times_mean_free_path_1e-16_ohm_m2": 81.5, "lowest_plasma_frequency_eV": 0.13, "highest_plasma_frequency_eV": 2.2, "resistivity_times_mean_free_path_along_best_axis_1e-16_ohm_m2": 27.7, "resistivity_times_mean_free_path_along_worst_axis_1e-16_ohm_m2": null, "spin_polarisation_of_current_percent": 5}, "structure": {"cell": {"a": 5.376, "b": 7.142, "c": 11.936}, "sites": [["Fr", "4i", 0, 0, 0.3291], ["Co", "4e", 0.248, 0, 0], ["S", "4g", 0, 0.2414, 0], ["S", "4j", 0.5, 0, 0.1438]], "relaxed_in": "r²SCAN+rVV10", "starting_structure": "a guess, made by putting other elements into another crystal's structure, with its cell estimated from like compounds, by learned potentials and a fit to DFT's volumes"}, "ground_state": {"method": "r²SCAN+rVV10", "program": "dft", "energy_above_hull_meV_per_atom": 3, "magnetic_order": "ferrimagnetic"}, "notes_on_the_results": {"notes": ["The plasma frequency is 2.20 eV along a, 0.26 along b and 0.13 along c, with a root mean square of 1.28.", "The resistivity times λ is 27.7 × 10⁻¹⁶ Ω m² along a, 1800 along b and 6000 along c, with a harmonic mean of 81.5. A product of over 999 isn't given as a value, since it is only rough, and the k-mesh's noise can make it far too low.", "The mean plasma frequency is 0.93 eV for the majority spin and 0.88 eV for the minority spin, which add in squares. In these sums the two spins have 0.12 and 0.13 states per eV and atom, with root-mean-square velocities of 2.79 and 2.59 × 10⁵ m/s. With one relaxation time, the current's spin polarisation is 5%, in favour of the majority spin.", "A plasma frequency under 0.2 eV may be mostly the k-mesh's noise.", "Its free electrons move almost only along one direction. Such a metal often opens a gap by a Peierls distortion, which needs a larger cell or less symmetry than the relaxation allows.", "In this method it has few carriers, whose number rests on a slight overlap of the bands, so these figures are only rough.", "The remaining notes are on the crystal's structure and ground state.", "In its magnetic order, a distortion shifts atoms by up to 0.01 Å, which is averaged out in the structure that is given."]}, "run_times": {"this_property": ["r²SCAN+rVV10 single point with band energies, 5 runs (16 atoms, 180 k-points, spin-polarised): from 67 s (bands at 224 k-points) to 2.3 min (bands at 320 k-points) on 16 vCPUs, summing to 8.3 min.", "BoltzTraP2, band interpolation and Boltzmann transport, 3 runs (16 atoms, 15 bands): from 2 s (224 irreducible k-points) to 3 s (90 irreducible k-points) on 4 vCPUs, summing to 8 s.", "Together these used 2.2 vCPU-hours."]}}